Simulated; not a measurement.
{"property": "binding of a point defect to a dislocation", "host": "Nb", "host_structure": "bcc", "dislocation": "1/2⟨111⟩ 71° mixed dislocation", "burgers_vector": "1/2⟨111⟩, 2.83 Å long", "line": "⟨111⟩", "glide_plane": "{110}", "defect": "interstitial S", "series": ["Interstitials at the 1/2⟨111⟩ 71° mixed dislocation in Nb, by defect", "Interstitial S at the dislocations of Nb, by dislocation", "Interstitial S at the 1/2⟨111⟩ 71° mixed dislocation in bcc elements, by host"], "definition": "The defect's energy in the perfect crystal less that at its best place found at the core, each over the same cell without it, so that a positive value means attraction. The defect is defined by the atoms added and removed, and may take any shape.", "cell": "A periodic cell of 414 atoms, 8.5 Å long along the line, has two straight dislocations of opposite sign. Each lies 19 Å from the nearest other, and the cell was strained to cancel its mean normal stresses across the line, which leaves shear stresses of up to 0.2 GPa. One dislocation takes the defect.", "method": "Plane-wave PAW DFT in our DFT code, at 0 K, with no vibrations or spin–orbit coupling. Every run has a cutoff of 330 eV (the middle of its fade, and below the program's default for many elements) and Gaussian smearing of 0.25 eV. PBEsol relaxed the structures, at its own lattice. The values in r²SCAN and RPBE are single points on those, scaled to each one's own volume. Each supercell's energy follows our DFT code's search for lower electronic states, magnetic ones included. The reference is a perfect supercell of 216 atoms with the same length along the line. Forces are under 0.02 eV/Å, with the atoms over 11 Å across the line from the defect held, on a 1×1×2 k-mesh that is shifted by a quarter step. Half-shifted meshes of 2×2×7 and 3×3×7 in the two cells, run from the same moments with no new search, change PBEsol's binding by +0.04 eV, which is added to each method's value. They also decide between places within 0.08 eV.", "search": "At the core the learned potential PET-MAD made 88 relaxations, from unlike hollows and other places and from random leaps. DFT relaxed 2 structures: the lowest of those. The perfect crystal was searched likewise, with 1 in DFT.", "known_errors": "This kind of calculation narrowly missed its check against measurements. r²SCAN gave 9 of 13 bindings within a factor of 1.5 (median error 18%), while H in Al, N in Fe, O in Ta and Ag in Al were 36 to 70% too weak. Differences between like cases had 13 of 16 signs right, but a median error of 53%, where 50% was allowed. That covers only the hosts Al, Fe, Ni, Cu, Ag, Ta and W. In a test with embedded-atom potentials, this cell bound a vacancy 14% more strongly in W and 15% more strongly in Fe than a cell over twice as wide. In 5 DFT repeats, a line at least half as long again changed the binding by 0.015 eV (3%) on average. In 11 random cases, a search twice as wide and from another seed changed none by over 0.03 eV (3%). On nine bindings in Al, Cu, Mo and W, eight of them in smaller cells, r²SCAN in VASP differed by 0.012 eV (2%) on average, and by at most 0.035 eV (9%). On 27 in Al, Nb and Ta it differed by 0.029 eV (4%) on average, and most for Fe, whose moments differed too: by 0.12 eV (14%) in Ta, and by 0.23 eV in Nb, where our DFT code found no binding. In 58 tests of r²SCAN, PBEsol and RPBE on small cells, these settings gave forces within 0.5% of those at 600 eV with the default cores.", "binding_energy_eV": {"PBEsol": 1.37, "r²SCAN": 1.18, "RPBE": 1.22}, "agreement": "All find attraction. They span 0.19 eV, or 15% of their mean size.", "by_place": {"about": "PBEsol's binding at each unlike place that it relaxed, on the relaxations' mesh, plus the finer meshes' change of the best place's binding. So the other rows can be 0.1 eV off.", "columns": ["x from the core's middle (Å)", "y", "the clean site's volume (% over the crystal's)", "nearest atoms", "binding (eV)"], "rows": [[0.0, 1.5, 5.3, "7 Nb at 2.34–2.58 Å", 1.37], [0.0, 1.1, 5.3, "8 Nb at 2.34–2.78 Å", 1.31]]}, "structures_in_PBEsol": {"about": "Of the main states. Atoms are given in Å from the guest, with z along the line, and at the core y normal to {110}. The crystal's nearest neighbours are 2.83 Å apart. An interstitial's clean site is the six nearest atoms of the clean cell. A Löwdin charge depends on its basis, and suits only a comparison of the two places.", "clean_core": {"atoms_unlike_the_crystal's_by_common_neighbour_analysis_in_2.83_ang_of_line": {"other": 4}}, "at_the_core": {"ang_from_the_core's_middle": 1.5, "side": "away from the extra half-plane (stretched)", "clean_site's_Voronoi_volume_percent_over_the_crystal's": 5.3, "nearest_atoms": "7 Nb at 2.34–2.58 Å", "host_atoms_that_moved_over_0.3_bonds": 0, "Lowdin_charge_e": 0.07, "moment_added_to_the_cell_muB": 0.0, "atoms": ["S 0.00 0.00 0.00", "Nb -2.02 0.44 1.09", "Nb 2.02 0.45 -1.09", "Nb 1.25 -2.16 0.43", "Nb -1.25 -2.16 -0.42", "Nb 0.00 2.54 0.00", "Nb -1.59 0.39 -2.00", "Nb 1.59 0.40 2.00", "Nb 1.20 -2.11 -2.39", "Nb -1.20 -2.12 2.40", "Nb -0.03 2.60 2.84", "Nb 0.02 2.60 -2.84", "Nb -2.85 2.69 -1.03", "Nb 2.85 2.69 1.03", "Nb 1.19 -2.14 3.28", "Nb -1.20 -2.15 -3.27", "Nb 1.61 0.42 -3.76", "Nb -1.60 0.41 3.76"]}, "in_the_perfect_crystal": {"nearest_atoms": "6 Nb at 2.24–2.38 Å", "host_atoms_that_moved_over_0.3_bonds": 0, "Lowdin_charge_e": 0.23, "moment_added_to_the_cell_muB": 0.0, "atoms": ["S 0.00 0.00 0.00", "Nb 0.91 1.58 1.30", "Nb -0.91 -1.58 -1.30", "Nb -0.69 -1.20 1.92", "Nb 0.69 1.20 -1.92", "Nb 2.06 -1.19 0.00", "Nb -2.06 1.19 0.00", "Nb 2.01 -1.19 -2.85", "Nb -2.01 1.19 2.85", "Nb 2.04 -1.15 2.85", "Nb -2.04 1.15 -2.85", "Nb 3.38 1.18 -0.92", "Nb -3.38 -1.18 0.92", "Nb 0.67 -3.52 0.92", "Nb -0.67 3.52 -0.92", "Nb 0.70 1.21 3.89", "Nb -0.70 -1.21 -3.89", "Nb 2.09 3.61 0.00", "Nb -2.09 -3.61 -0.01", "Nb 3.48 1.20 1.96", "Nb -3.48 -1.20 -1.96", "Nb -0.70 3.62 1.97", "Nb 0.70 -3.62 -1.97"]}}, "run_times": ["PBEsol relaxation of the host alone in the dipole's cell, with a search for lower electronic states, in our DFT code (414 atoms): 89 s on one H100.", "a search of a defect's sites and shapes, with the learned potential PET-MAD, 2 runs (216 to 414 atoms): 324 to 438 s each on 16 vCPUs (AMD EPYC 9755, Intel Xeon).", "PBEsol relaxation of the defect in the dipole's cell, with a search for lower electronic states, in our DFT code, 2 runs (415 atoms): 82 to 83 s each on one H100.", "PBEsol single point of the host alone in the dipole's cell, on a finer mesh, in our DFT code (414 atoms): 35 s on one H100.", "PBEsol single point of the defect in the dipole's cell, on a finer mesh, in our DFT code, 2 runs (415 atoms): 36 to 42 s each on one H100.", "r²SCAN single point of the defect in the dipole's cell, with a search for lower electronic states, in our DFT code (415 atoms): 129 s on one H100.", "r²SCAN single point of the host alone in the dipole's cell, with a search for lower electronic states, in our DFT code (414 atoms): 125 s on one H100.", "RPBE single point of the defect in the dipole's cell, with a search for lower electronic states, in our DFT code (415 atoms): 73 s on one H100.", "RPBE single point of the host alone in the dipole's cell, with a search for lower electronic states, in our DFT code (414 atoms): 71 s on one H100.", "PBEsol relaxation of the host alone in the perfect supercell, with a search for lower electronic states, in our DFT code (216 atoms): 707 s on 16 vCPUs (AMD EPYC).", "PBEsol relaxation of the defect in the perfect supercell, with a search for lower electronic states, in our DFT code (217 atoms): 33 s on one H100.", "PBEsol single point of the host alone in the perfect supercell, on a finer mesh, in our DFT code (216 atoms): 22 s on one H200.", "PBEsol single point of the defect in the perfect supercell, on a finer mesh, in our DFT code (217 atoms): 20 s on one H100.", "r²SCAN single point of the defect in the perfect supercell, with a search for lower electronic states, in our DFT code (217 atoms): 41 s on one H100.", "r²SCAN single point of the host alone in the perfect supercell, with a search for lower electronic states, in our DFT code (216 atoms): 1,597 s on 16 vCPUs (AMD EPYC).", "RPBE single point of the defect in the perfect supercell, with a search for lower electronic states, in our DFT code (217 atoms): 25 s on one H100.", "RPBE single point of the host alone in the perfect supercell, with a search for lower electronic states, in our DFT code (216 atoms): 891 s on 16 vCPUs (AMD EPYC)."]}